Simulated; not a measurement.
{"material": "P6₃/mmc LiNbO₂(0001) on P4₂/mnm MgF₂(100)", "family": "junctions of semiconductors and insulators", "design": {"substrate": "MgF2", "film": "LiNbO2", "fit": 1}, "method": "One abrupt interface between two stoichiometric slabs in vacuum, at 0 K, with the film strained to the substrate. Indices are on the axes of each space group's standard setting. Each crystal was relaxed beforehand in r²SCAN+rVV10 in VASP. The learned potential PET-MAD ranked its faces and endings, and with D3 chose the arrangement, and but for magnetic metals and some other magnets set the film's thinning and inner displacements and each slab's far face, which DFT holds as they are. r²SCAN+rVV10 in our DFT code (PAW, 480 eV, dipole correction) relaxed up to 6 Å on each side of the interface, and the same atoms of each slab alone, for up to three pairs of endings. The values are those of the pair with the highest work of separation less the cost of its two cuts, which is the potential's less what the bare slabs gain in DFT. Band edges are those of the unstrained bulk crystals in HSE06, plus any spin–orbit shift from r²SCAN in VASP, lined up by the atoms' potentials in each slab's middle, and followed to the interface along any field there.", "check_against_measurements": {"summary": "The valence offsets were compared with published measurements on 103 pairs, whatever face was measured, and the conduction offsets on 40, many of them derived from measured gaps. They were 0.91 and 0.93 eV off (root mean square). Half of the valence offsets were within 0.38 eV, but 19 missed by over 1 eV, and the worst by 3.9 eV. Sorted afterwards, those with a face that is said to be made neutral by a partly filled plane, or with a warning of a field, did no better than predicting no change, and those with a gap of over 6 eV were about 1.2 eV off. The work and the dipole are unchecked. About a fifth of the library was added after this comparison: most of its magnets, ordered alloys and semimetals, every crystal of over 24 atoms, and those with Pr, Nd or a noble gas.", "properties": {"valence offset": {"bar": "missed, with a mean error in a change of 0.92 eV, against a bar of 0.35 and 1.76 for predicting no change", "least_change_taken_as_resolved": "0.95 eV"}, "conduction offset": {"bar": "missed, with a mean error in a change of 0.70 eV, against a bar of 0.35 and 1.42 for predicting no change", "least_change_taken_as_resolved": "0.95 eV"}}}, "warnings": ["Nothing tests how far the two crystals would react in time, or whether this interface could be grown. Other faces, endings or oxygen contents can give very different values."], "caution": "Some of these results are doubtful; see the notes after them.", "substrate": {"formula": "MgF2", "space_group": "P4_2/mnm", "lattice_lengths_A": [4.586, 4.586, 3.027], "face": "(100)", "cells_in_the_ending": 1, "outer_planes_before_relaxing": "F, Mg at 0.9 Å, F at 1.8 Å, F at 2.3 Å", "on_the_relaxed_bare_face": "each element's outermost atom lies at a depth of 0.0 Å for F and 1.0 Å for Mg", "hse06_gap_eV": 9.63, "r2scan_rvv10_gap_without_spin_orbit_coupling_eV": 8.14, "spin_orbit_coupling_included": false, "bare_ionisation_energy_eV": 11.62, "bare_electron_affinity_eV": 1.99}, "film": {"formula": "LiNbO2", "space_group": "P6_3/mmc", "lattice_lengths_A": [2.896, 2.896, 10.366], "face": "(0001)", "cells_in_the_ending": 2, "outer_planes_before_relaxing": "Li, O₂ at 1.3 Å, Nb₂ at 2.6 Å", "on_the_relaxed_bare_face": "each element's outermost atom lies at a depth of 0.0 Å for Li, 0.9 Å for O and 2.2 Å for Nb", "note": "The lattice lengths are the unstrained crystal's, and the bare levels the strained film's.", "hse06_gap_eV": 2.36, "r2scan_rvv10_gap_without_spin_orbit_coupling_eV": 1.85, "spin_orbit_coupling_included": true, "bare_ionisation_energy_eV": 1.45, "bare_electron_affinity_eV": -0.91}, "fit": "10 cells of LiNbO₂(0001) on 5 of MgF₂(100), with [4-510] along [012], in 69.4 Å² and 280 atoms; the film is strained by −0.7% and −3.8% in the plane and +0.9% along its normal", "values": {"valence_offset_eV": 9.05, "conduction_offset_eV": 1.77, "work_of_separation_J_per_m2": 0.36, "shortest_distance_across_A": 1.93, "interface_dipole_eV": -1.13, "alignment": "staggered (type II), with the lower conduction edge in MgF₂ and the higher valence edge in LiNbO₂"}, "standard_errors": {"valence_offset_eV": 0.2, "conduction_offset_eV": 0.2, "interface_dipole_eV": 0.2}, "definitions": {"valence_offset_eV": "The film's valence edge less the substrate's.", "conduction_offset_eV": "The film's conduction edge less the substrate's.", "work_of_separation_J_per_m2": "The energy to part the interface into two relaxed slabs, with the film still strained.", "shortest_distance_across_A": "The shortest distance between an atom of the substrate and one of the film.", "interface_dipole_eV": "How far joining raises the film's levels against the substrate's, from where a common vacuum level puts them.", "standard_errors": "Rough allowances for tied endings, a field in a slab, charge in r²SCAN's bands or a semimetal's gap on the k-mesh. They aren't statistical, and leave out the method's own error."}, "search": ["the learned potential PET-MAD, with D3's dispersion, relaxed 32 placings, and has a work of separation of 0.86 J/m² for this one", "MgF₂ ends, before relaxing and in one cell of its face, in F, Mg at 0.9 Å, F at 1.8 Å, F at 2.3 Å", "LiNbO₂(0001) is made neutral by a partly filled outer plane, and ends, before relaxing and in 2 cells of its face, in Li, O₂ at 1.3 Å, Nb₂ at 2.6 Å"], "other_endings": [], "bonding": "shortest distance across 1.93 Å (Li–F, the film's atom first); contacts within 1.17 times their covalent radii and 0.7 Å of both atoms' shortest: Li–F 4.3 per nm² at 1.93–2.15 Å", "structure": {"cell_A": [[-6.053, 4.586, 0.0], [-3.027, -9.173, 0.0], [0.0, 0.0, 53.76]], "symbols": "F Mg F F Mg F F Mg F F Mg F F Mg F F Mg F F Mg F F Mg F F Mg F F Mg F F Mg F F Mg F F Mg F F Mg F F Mg F F Mg F F Mg F F Mg F F Mg F F Mg F F Mg F F Mg F F Mg F F Mg F F Mg F F Mg F F Mg F F Mg F F Mg F F Mg F F Mg F F Mg F F Mg F F Mg F F Mg F F Mg F F Mg F F Mg F F Mg F F Mg F Li O O Nb Nb O O Li Li O O Nb Nb O O Li Li O O Nb Nb O O Li Li O O Nb Nb O O Li Li O O Nb Nb O O Li Li O O Nb Nb O O Li Li O O Nb Nb O O Li Li O O Nb Nb O O Li Li O O Nb Nb O O Li Li O O Nb Nb O O Li Li O O Nb Nb O O Li Li O O Nb Nb O O Li Li O O Nb Nb O O Li Li O O Nb Nb O O Li Li O O Nb Nb O O Li Li O O Nb Nb O O Li Li O O Nb Nb O O Li Li O O Nb Nb O O Li Li O O Nb Nb O O Li Li O O Nb Nb O O Li", "substrate_atoms": 120, "positions_from_the_learned_potential_A": [[-6.05, -2.95, 6.79], [-4.54, -2.35, 7.78], [-6.05, -1.28, 8.62], [-4.54, -3.63, 9.24], [-6.05, -4.58, 10.11], [-4.54, -0.93, 11.0], [-6.05, -3.21, 11.52], [-4.54, -2.29, 12.42], [-6.05, -1.39, 13.33], [-4.54, -3.68, 13.81], [-6.05, -4.59, 14.72], [-4.54, -0.9, 15.62], [-6.05, -3.2, 16.11], [-4.54, -2.29, 17.01], [-6.05, -1.39, 17.92], [-4.54, -3.68, 18.4], [-6.05, -4.59, 19.3], [-4.53, -0.89, 20.27], [-6.05, -3.24, 20.77], [-4.53, -2.31, 21.61], [-6.04, -1.39, 22.51], [-4.54, -3.61, 23.16], [-6.08, -4.64, 23.93], [-4.63, -0.6, 25.01], [-6.05, 1.64, 6.79], [-4.54, 2.24, 7.78], [-6.05, 3.31, 8.62], [-4.54, 0.95, 9.24], [-6.05, 0.0, 10.11], [-7.57, -5.51, 11.0], [-6.05, 1.37, 11.52], [-4.54, 2.29, 12.42], [-6.05, 3.2, 13.33], [-4.54, 0.9, 13.81], [-6.05, 0.0, 14.72], [-7.57, -5.49, 15.62], [-6.05, 1.39, 16.11], [-4.54, 2.29, 17.01], [-6.05, 3.2, 17.92], [-4.54, 0.9, 18.4], [-6.05, 0.0, 19.3], [-7.57, -5.48, 20.27], [-6.06, 1.34, 20.78], [-4.53, 2.28, 21.59], [-6.06, 3.19, 22.53], [-4.52, 1.0, 23.14], [-6.07, -0.02, 23.83], [-7.6, -5.25, 24.92], [-3.03, -2.95, 6.79], [-1.51, -2.35, 7.78], [-3.03, -1.28, 8.62], [-1.51, -3.63, 9.24], [-3.03, -4.58, 10.11], [-1.51, -0.93, 11.0], [-3.03, -3.21, 11.52], [-1.51, -2.29, 12.42], [-3.03, -1.39, 13.33], [-1.51, -3.68, 13.81], [-3.03, -4.59, 14.72], [-1.51, -0.9, 15.62], [-3.03, -3.2, 16.11], [-1.51, -2.29, 17.01], [-3.03, -1.39, 17.92], [-1.51, -3.68, 18.4], [-3.03, -4.59, 19.3], [-1.51, -0.88, 20.27], [-3.02, -3.23, 20.78], [-1.52, -2.28, 21.59], [-3.03, -1.39, 22.62], [-1.53, -3.55, 23.12], [-2.99, -4.62, 23.97], [-1.42, -0.49, 25.05], [-3.03, 1.64, 6.79], [-4.54, -6.94, 7.78], [-6.05, -5.86, 8.62], [-1.51, 0.95, 9.24], [-3.03, 0.0, 10.11], [-4.54, -5.51, 11.0], [-3.03, 1.37, 11.52], [-4.54, -6.88, 12.42], [-6.05, -5.97, 13.33], [-1.51, 0.9, 13.81], [-3.03, 0.0, 14.72], [-4.54, -5.49, 15.62], [-3.03, 1.39, 16.11], [-4.54, -6.88, 17.01], [-6.05, -5.97, 17.92], [-1.51, 0.9, 18.4], [-3.03, 0.0, 19.3], [-4.53, -5.47, 20.27], [-3.02, 1.36, 20.76], [-4.54, -6.88, 21.59], [-6.04, -5.98, 22.57], [-1.53, 0.99, 23.11], [-3.03, -0.04, 24.0], [-4.54, -5.08, 25.13], [-3.03, -7.53, 6.79], [-7.57, -2.35, 7.78], [-3.03, -5.86, 8.62], [-7.57, -3.63, 9.24], [-3.03, -9.17, 10.11], [-7.57, -0.93, 11.0], [-3.03, -7.8, 11.52], [-7.57, -2.29, 12.42], [-3.03, -5.97, 13.33], [-7.57, -3.68, 13.81], [0.0, 0.0, 14.72], [-7.57, -0.9, 15.62], [-3.03, -7.78, 16.11], [-7.57, -2.29, 17.01], [-3.03, -5.97, 17.92], [-7.57, -3.68, 18.4], [0.0, 0.0, 19.3], [-7.57, -0.89, 20.26], [-3.02, -7.82, 20.78], [-7.56, -2.28, 21.58], [-3.04, -5.98, 22.6], [-7.53, -3.56, 23.1], [-9.04, -4.59, 23.83], [-7.5, -0.66, 24.93], [-3.49, 0.77, 46.97], [-6.0, -6.86, 46.11], [-3.23, -7.78, 46.05], [-5.46, -5.32, 44.78], [-2.75, -6.24, 44.72], [-5.96, -6.86, 43.42], [-3.26, -7.78, 43.39], [-3.45, 0.79, 42.15], [-4.37, -6.55, 42.15], [-5.46, -5.32, 40.87], [-2.74, -6.24, 40.87], [-5.97, -6.85, 39.54], [-3.25, -7.77, 39.54], [-5.46, -5.32, 38.2], [-2.74, -6.24, 38.2], [-3.45, 0.79, 36.92], [-4.35, -6.55, 36.92], [-5.97, -6.86, 35.64], [-3.25, -7.77, 35.64], [-5.46, -5.32, 34.3], [-2.74, -6.24, 34.3], [-5.97, -6.86, 32.97], [-3.25, -7.77, 32.97], [-3.44, 0.8, 31.69], [-4.35, -6.54, 31.69], [-5.47, -5.31, 30.43], [-2.71, -6.23, 30.44], [-5.98, -6.85, 29.08], [-3.24, -7.76, 29.11], [-5.44, -5.31, 27.79], [-2.77, -6.23, 27.81], [-4.34, -6.41, 26.75], [-2.89, -1.99, 46.97], [-2.36, -0.44, 46.11], [-5.65, 3.23, 46.05], [-1.83, 1.1, 44.78], [-8.2, -4.41, 44.72], [-2.33, -0.44, 43.42], [-5.68, 3.22, 43.39], [-2.84, -1.96, 42.15], [-0.73, -0.13, 42.15], [-1.83, 1.1, 40.87], [-8.19, -4.4, 40.87], [-2.34, -0.43, 39.54], [-5.67, 3.24, 39.54], [-1.83, 1.1, 38.2], [-8.19, -4.4, 38.2], [-2.84, -1.96, 36.92], [-0.72, -0.12, 36.92], [-2.34, -0.44, 35.64], [-5.67, 3.23, 35.64], [-1.83, 1.1, 34.3], [-8.19, -4.4, 34.3], [-2.34, -0.44, 32.97], [-5.67, 3.23, 32.97], [-2.83, -1.96, 31.68], [-0.72, -0.12, 31.69], [-1.84, 1.11, 30.43], [-8.17, -4.38, 30.45], [-2.34, -0.43, 29.08], [-5.65, 3.24, 29.13], [-1.81, 1.12, 27.75], [-8.22, -4.4, 27.82], [-0.74, -0.14, 26.78], [-7.13, -5.66, 46.97], [-6.6, -4.11, 46.11], [-3.84, -5.03, 46.05], [-6.06, -2.57, 44.78], [-3.36, -3.49, 44.72], [-6.56, -4.11, 43.42], [-3.87, -5.03, 43.39], [-7.08, -5.63, 42.15], [-4.97, -3.8, 42.15], [-6.07, -2.57, 40.87], [-3.34, -3.48, 40.87], [-6.57, -4.1, 39.54], [-3.85, -5.02, 39.54], [-6.07, -2.57, 38.2], [-3.35, -3.48, 38.2], [-7.08, -5.63, 36.92], [-4.96, -3.79, 36.92], [-6.57, -4.1, 35.64], [-3.85, -5.02, 35.64], [-6.07, -2.57, 34.3], [-3.35, -3.49, 34.3], [-6.57, -4.11, 32.97], [-3.85, -5.02, 32.97], [-7.07, -5.62, 31.68], [-4.97, -3.79, 31.69], [-6.08, -2.56, 30.41], [-3.33, -3.48, 30.45], [-6.58, -4.09, 29.07], [-3.84, -5.01, 29.13], [-6.02, -2.57, 27.72], [-3.36, -3.49, 27.8], [-4.88, -3.85, 26.79], [-7.73, -2.9, 46.97], [-7.21, -1.36, 46.11], [-4.44, -2.27, 46.05], [-6.67, 0.18, 44.78], [-3.96, -0.74, 44.72], [-7.17, -1.36, 43.42], [-4.47, -2.28, 43.39], [-7.68, -2.88, 42.15], [-5.58, -1.05, 42.15], [-6.67, 0.18, 40.87], [-3.95, -0.73, 40.87], [-7.18, -1.35, 39.54], [-4.46, -2.27, 39.54], [-6.68, 0.19, 38.2], [-3.95, -0.73, 38.2], [-7.68, -2.88, 36.92], [-5.57, -1.04, 36.92], [-7.18, -1.35, 35.64], [-4.46, -2.27, 35.64], [-6.68, 0.18, 34.3], [-3.95, -0.73, 34.3], [-7.18, -1.35, 32.97], [-4.46, -2.27, 32.97], [-7.67, -2.86, 31.67], [-5.57, -1.04, 31.68], [-6.68, 0.18, 30.42], [-3.93, -0.73, 30.45], [-7.18, -1.35, 29.05], [-4.44, -2.26, 29.11], [-6.62, 0.2, 27.74], [-3.96, -0.73, 27.83], [-5.48, -1.01, 26.71], [-2.28, -4.74, 46.97], [-1.76, -3.19, 46.11], [-5.05, 0.48, 46.05], [-1.22, -1.65, 44.78], [-4.57, 2.01, 44.72], [-1.72, -3.19, 43.42], [-5.08, 0.47, 43.39], [-2.24, -4.71, 42.15], [-6.18, 1.7, 42.15], [-1.23, -1.65, 40.87], [-4.56, 2.02, 40.87], [-1.73, -3.19, 39.54], [-5.06, 0.48, 39.54], [-1.23, -1.65, 38.2], [-4.56, 2.02, 38.2], [-2.24, -4.71, 36.92], [-6.17, 1.71, 36.92], [-1.73, -3.19, 35.64], [-5.06, 0.48, 35.64], [-1.23, -1.65, 34.3], [-4.56, 2.02, 34.3], [-1.73, -3.19, 32.97], [-5.06, 0.48, 32.97], [-2.22, -4.7, 31.68], [-6.18, 1.71, 31.69], [-1.24, -1.65, 30.43], [-4.54, 2.03, 30.46], [-1.73, -3.19, 29.07], [-5.04, 0.49, 29.12], [-1.19, -1.64, 27.78], [-4.57, 2.02, 27.82], [-6.12, 1.77, 26.82]], "relaxed_positions_A": [[-6.05, -2.95, 6.79], [-4.54, -2.35, 7.78], [-6.05, -1.28, 8.62], [-4.54, -3.63, 9.24], [-6.05, -4.58, 10.11], [-4.54, -0.93, 11.0], [-6.05, -3.21, 11.52], [-4.54, -2.29, 12.42], [-6.05, -1.39, 13.33], [-4.54, -3.68, 13.81], [-6.05, -4.59, 14.72], [-4.54, -0.9, 15.62], [-6.05, -3.2, 16.11], [-4.54, -2.29, 17.01], [-6.05, -1.39, 17.92], [-4.54, -3.68, 18.4], [-6.05, -4.59, 19.3], [-4.53, -0.92, 20.21], [-6.05, -3.22, 20.72], [-4.53, -2.3, 21.64], [-6.04, -1.33, 22.44], [-4.54, -3.62, 23.12], [-6.08, -4.65, 23.96], [-4.65, -0.72, 24.94], [-6.05, 1.64, 6.79], [-4.54, 2.24, 7.78], [-6.05, 3.31, 8.62], [-4.54, 0.95, 9.24], [-6.05, 0.0, 10.11], [-7.57, -5.51, 11.0], [-6.05, 1.37, 11.52], [-4.54, 2.29, 12.42], [-6.05, 3.2, 13.33], [-4.54, 0.9, 13.81], [-6.05, 0.0, 14.72], [-7.57, -5.49, 15.62], [-6.05, 1.39, 16.11], [-4.54, 2.29, 17.01], [-6.05, 3.2, 17.92], [-4.54, 0.9, 18.4], [-6.05, 0.0, 19.3], [-7.57, -5.51, 20.21], [-6.06, 1.36, 20.74], [-4.53, 2.29, 21.63], [-6.06, 3.25, 22.47], [-4.52, 0.99, 23.12], [-6.07, -0.04, 23.85], [-7.61, -5.37, 24.81], [-3.03, -2.95, 6.79], [-1.51, -2.35, 7.78], [-3.03, -1.28, 8.62], [-1.51, -3.63, 9.24], [-3.03, -4.58, 10.11], [-1.51, -0.93, 11.0], [-3.03, -3.21, 11.52], [-1.51, -2.29, 12.42], [-3.03, -1.39, 13.33], [-1.51, -3.68, 13.81], [-3.03, -4.59, 14.72], [-1.51, -0.9, 15.62], [-3.03, -3.2, 16.11], [-1.51, -2.29, 17.01], [-3.03, -1.39, 17.92], [-1.51, -3.68, 18.4], [-3.03, -4.59, 19.3], [-1.52, -0.91, 20.21], [-3.03, -3.21, 20.73], [-1.53, -2.27, 21.62], [-3.03, -1.35, 22.57], [-1.53, -3.56, 23.1], [-3.0, -4.62, 24.01], [-1.42, -0.51, 25.02], [-3.03, 1.64, 6.79], [-4.54, -6.94, 7.78], [-6.05, -5.86, 8.62], [-1.51, 0.95, 9.24], [-3.03, 0.0, 10.11], [-4.54, -5.51, 11.0], [-3.03, 1.37, 11.52], [-4.54, -6.88, 12.42], [-6.05, -5.97, 13.33], [-1.51, 0.9, 13.81], [-3.03, 0.0, 14.72], [-4.54, -5.49, 15.62], [-3.03, 1.39, 16.11], [-4.54, -6.88, 17.01], [-6.05, -5.97, 17.92], [-1.51, 0.9, 18.4], [-3.03, 0.0, 19.3], [-4.54, -5.5, 20.21], [-3.03, 1.38, 20.72], [-4.54, -6.88, 21.62], [-6.04, -5.93, 22.51], [-1.54, 0.99, 23.08], [-3.04, -0.06, 24.08], [-4.55, -5.11, 25.1], [-3.03, -7.53, 6.79], [-7.57, -2.35, 7.78], [-3.03, -5.86, 8.62], [-7.57, -3.63, 9.24], [-3.03, -9.17, 10.11], [-7.57, -0.93, 11.0], [-3.03, -7.8, 11.52], [-7.57, -2.29, 12.42], [-3.03, -5.97, 13.33], [-7.57, -3.68, 13.81], [0.0, 0.0, 14.72], [-7.57, -0.9, 15.62], [-3.03, -7.78, 16.11], [-7.57, -2.29, 17.01], [-3.03, -5.97, 17.92], [-7.57, -3.68, 18.4], [0.0, 0.0, 19.3], [-7.57, -0.92, 20.2], [-3.03, -7.8, 20.73], [-7.57, -2.28, 21.61], [-3.04, -5.93, 22.53], [-7.54, -3.56, 23.09], [-9.05, -4.59, 23.86], [-7.52, -0.75, 24.84], [-3.49, 0.76, 46.98], [-5.99, -6.87, 46.13], [-3.22, -7.78, 46.06], [-5.45, -5.33, 44.79], [-2.75, -6.25, 44.74], [-5.95, -6.87, 43.44], [-3.26, -7.79, 43.41], [-3.44, 0.78, 42.16], [-4.36, -6.56, 42.17], [-5.46, -5.33, 40.89], [-2.73, -6.24, 40.89], [-5.96, -6.86, 39.55], [-3.24, -7.78, 39.55], [-5.46, -5.33, 38.21], [-2.73, -6.24, 38.21], [-3.44, 0.79, 36.94], [-4.35, -6.55, 36.94], [-5.96, -6.86, 35.66], [-3.24, -7.78, 35.66], [-5.46, -5.33, 34.32], [-2.73, -6.24, 34.32], [-5.96, -6.86, 32.98], [-3.24, -7.78, 32.98], [-3.43, 0.79, 31.71], [-4.35, -6.55, 31.71], [-5.47, -5.31, 30.43], [-2.72, -6.23, 30.43], [-5.97, -6.85, 29.08], [-3.23, -7.76, 29.11], [-5.44, -5.31, 27.76], [-2.77, -6.23, 27.79], [-4.34, -6.45, 26.76], [-2.88, -1.99, 46.98], [-2.36, -0.45, 46.13], [-5.65, 3.22, 46.06], [-1.82, 1.09, 44.79], [-8.2, -4.42, 44.74], [-2.32, -0.45, 43.44], [-5.68, 3.22, 43.41], [-2.83, -1.97, 42.16], [-0.73, -0.14, 42.17], [-1.82, 1.1, 40.89], [-8.18, -4.41, 40.89], [-2.33, -0.44, 39.55], [-5.66, 3.23, 39.55], [-1.83, 1.1, 38.21], [-8.18, -4.41, 38.21], [-2.83, -1.97, 36.94], [-0.72, -0.13, 36.94], [-2.33, -0.44, 35.66], [-5.66, 3.23, 35.66], [-1.83, 1.09, 34.32], [-8.18, -4.41, 34.32], [-2.33, -0.44, 32.98], [-5.66, 3.23, 32.98], [-2.83, -1.96, 31.71], [-0.72, -0.13, 31.71], [-1.83, 1.11, 30.43], [-8.17, -4.39, 30.44], [-2.34, -0.42, 29.08], [-5.65, 3.25, 29.12], [-1.8, 1.12, 27.73], [-8.22, -4.4, 27.8], [-0.75, -0.14, 26.8], [-7.12, -5.66, 46.98], [-6.59, -4.12, 46.13], [-3.83, -5.03, 46.06], [-6.06, -2.58, 44.79], [-3.35, -3.5, 44.74], [-6.56, -4.11, 43.44], [-3.86, -5.04, 43.41], [-7.07, -5.64, 42.16], [-4.96, -3.81, 42.17], [-6.06, -2.57, 40.89], [-3.34, -3.49, 40.89], [-6.57, -4.11, 39.55], [-3.84, -5.03, 39.55], [-6.06, -2.57, 38.21], [-3.34, -3.49, 38.21], [-7.07, -5.64, 36.94], [-4.95, -3.8, 36.94], [-6.57, -4.11, 35.66], [-3.84, -5.03, 35.66], [-6.06, -2.58, 34.32], [-3.34, -3.49, 34.32], [-6.57, -4.11, 32.98], [-3.84, -5.03, 32.98], [-7.06, -5.63, 31.71], [-4.96, -3.8, 31.71], [-6.07, -2.56, 30.41], [-3.33, -3.48, 30.44], [-6.58, -4.09, 29.06], [-3.84, -5.01, 29.12], [-6.01, -2.57, 27.71], [-3.35, -3.48, 27.79], [-4.89, -3.83, 26.81], [-7.72, -2.91, 46.98], [-7.2, -1.36, 46.13], [-4.43, -2.28, 46.06], [-6.66, 0.17, 44.79], [-3.96, -0.75, 44.74], [-7.16, -1.36, 43.44], [-4.47, -2.29, 43.41], [-7.68, -2.89, 42.16], [-5.57, -1.06, 42.17], [-6.67, 0.18, 40.89], [-3.94, -0.74, 40.89], [-7.17, -1.36, 39.55], [-4.45, -2.28, 39.55], [-6.67, 0.18, 38.21], [-3.94, -0.74, 38.21], [-7.68, -2.88, 36.94], [-5.56, -1.05, 36.94], [-7.17, -1.36, 35.66], [-4.45, -2.28, 35.66], [-6.67, 0.18, 34.32], [-3.94, -0.74, 34.32], [-7.17, -1.36, 32.98], [-4.45, -2.28, 32.98], [-7.67, -2.87, 31.7], [-5.57, -1.05, 31.7], [-6.68, 0.18, 30.42], [-3.93, -0.73, 30.45], [-7.18, -1.34, 29.04], [-4.44, -2.26, 29.11], [-6.62, 0.2, 27.72], [-3.96, -0.73, 27.81], [-5.48, -1.03, 26.73], [-2.28, -4.74, 46.98], [-1.75, -3.2, 46.13], [-5.04, 0.47, 46.06], [-1.21, -1.66, 44.79], [-4.56, 2.0, 44.74], [-1.71, -3.2, 43.44], [-5.07, 0.47, 43.41], [-2.23, -4.72, 42.16], [-6.18, 1.69, 42.17], [-1.22, -1.66, 40.89], [-4.55, 2.01, 40.89], [-1.72, -3.19, 39.55], [-5.05, 0.48, 39.55], [-1.22, -1.66, 38.21], [-4.55, 2.01, 38.21], [-2.23, -4.72, 36.94], [-6.16, 1.7, 36.94], [-1.72, -3.19, 35.66], [-5.05, 0.47, 35.66], [-1.22, -1.66, 34.32], [-4.55, 2.01, 34.32], [-1.72, -3.2, 32.98], [-5.05, 0.47, 32.98], [-2.22, -4.71, 31.7], [-6.17, 1.71, 31.71], [-1.23, -1.65, 30.43], [-4.54, 2.03, 30.45], [-1.73, -3.18, 29.07], [-5.04, 0.49, 29.12], [-1.19, -1.65, 27.76], [-4.57, 2.02, 27.8], [-6.12, 1.78, 26.84]], "largest_force_eV_per_A": 0.032}, "notes_on_the_results": {"warnings": ["Alone, the slab of LiNbO₂ has states deep in its gap, as a face that isn't fully reconstructed does. Its bare levels, the dipole and the work may therefore be far from a real surface's, and so may the line-up where the crystals hardly bond.", "In r²SCAN's narrower gaps the two crystals' bands overlap, so charge that passes between them may make the offsets too small."]}, "run_times": ["structure search with the learned potential PET-MAD and D3 (280 atoms): 457 s on 16 vCPUs (AMD EPYC).", "r²SCAN+rVV10 potentials and edges of a bulk crystal in our DFT code, 2 runs (6 to 8 atoms): 3 to 8 s each on 16 vCPUs (AMD EPYC).", "HSE06 band edges of a bulk crystal in our DFT code, 2 runs (6 to 8 atoms): 5 s each on 16 vCPUs (AMD EPYC, Intel Xeon).", "r²SCAN+rVV10 relaxation of a slab in our DFT code, 2 runs (120 to 280 atoms): 53 to 963 s each on 16 vCPUs (AMD EPYC, Intel Xeon).", "r²SCAN+rVV10 single point of a slab in our DFT code, 2 runs (120 to 280 atoms): 66 to 515 s each on 16 vCPUs (AMD EPYC, Intel Xeon).", "r²SCAN+rVV10 relaxation of a slab in our DFT code (160 atoms): 379 s on 16 vCPUs (AMD EPYC).", "r²SCAN+rVV10 single point of a slab in our DFT code (160 atoms): 280 s on 16 vCPUs (AMD EPYC)."]}